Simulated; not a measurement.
{"subject": "Diffusion of the Si interstitial along the coincidence interface of B20 CoSi(001) with two sheets of graphene", "series": ["Interstitials diffusing along the coincidence interface of B20 CoSi(001) with two sheets of graphene, in which the moving element changes", "Diffusion of the Si interstitial along interfaces of CoSi (B20), in which the liner or cap changes"], "method": "Plane-wave PAW r²SCAN+rVV10, at a cutoff of 510 eV, with no spin–orbit coupling, zero-point energy, tunnelling or entropy. The periodic cell has 156 sites and one defect, 8.7 Å from its images. Its size is fixed, as are the atoms at its second interface, 14.8 Å away through the CoSi and 6.5 Å on the other side. The sheets were kept from sliding as a whole. The perfect crystal's cell has 128 sites, and meshes that are about as dense. The perfect crystal's lowest form was also relaxed in r²SCAN in a cell of 432 sites. That changes its lowest energy by -0.32 eV in r²SCAN, and the segregation energies count from there. r²SCAN+rVV10, rev-vdW-DF2 and RPBE+D4 take r²SCAN's change. The perfect crystal's barriers are still the smaller cell's. A learned potential proposed the defect's forms and the hops between them, some of several atoms at once, from 4.5 Å into the CoSi, where heights are negative, to 1.0 Å beyond the interface. An optimiser of ours then relaxed on r²SCAN+rVV10's forces the forms that might be lowest, and the forms and saddles of the lowest routes, aiming at 0.03 eV/Å, on 5 k-points and with a Gaussian smearing of 0.25 eV. Those runs had no spin. Hops in which atoms pass from site to site in a ring round the cell, or that take an antisite about half its width from the rest of the defect, were left out. Each relaxed hop was traced from end to end, in steps that move no atom by more than about 1 Å, so a short one may have no points but its ends and its top. No frequencies were calculated. Each energy is a single point on 34 k-points, with a search for lower electronic states, extrapolated from a smearing of 0.15 eV. There the program solves a few k-points and interpolates to the rest, and the search's trials take a coarser mesh. The other methods are such single points on r²SCAN+rVV10's deciding structures, on 34 k-points, scaled to their own volume of CoSi: rev-vdW-DF2 (390 eV, lengths × 1.0103) and RPBE+D4 (390 eV, lengths × 0.9977). Lengths, charges and moments are r²SCAN+rVV10's. A route is a chain of hops that carries the defect on without end, at least partly along the named direction, and its migration barrier is its highest point over that defect's lowest form. Forms with Si on the other element's site, beside an extra atom of that, were sought too, and a barrier counts from one if it's lowest. Hops to them weren't sought systematically, though any that turned up count, and that atom wasn't followed away. The clean interface has the crystal's composition, and a strongly bound defect may mean that a real one doesn't. Each migration barrier counts from the lowest state in its own cell, so where the interface binds the mover it can have a higher one than the crystal and still carry more.", "known_errors": "In random cases without a gap, a second search, twice as hard and on another potential, changed the easiest direction's value by 0.03 eV on average (2% of the mean value), and by over 0.1 eV in 4 of 32, and the other direction's by 0.02 eV on average (1% of the mean value), and by over 0.1 eV in 3 of 32. In tests, mostly of metals' grain boundaries, a new search in a cell of about twice the area changed the easiest direction's value by 0.15 eV on average (8% of the mean value), and by over 0.1 eV in 7 of 12, and the other direction's by 0.13 eV on average (6% of the mean value), and by over 0.1 eV in 3 of 11. One ordered boundary or interface at 0 K isn't a real one, which is more disordered and has many routes. ", "lab_check": "This sort missed its lab check, of activation energies along wires' interfaces. Differences between liners or caps were off by 0.39 eV, or 128% of their measured size. Real liners and caps are often amorphous, and ours are crystals.", "clean_interface": {"method": "r²SCAN+rVV10", "surface_cells_of_wire_and_partner": [4, 15], "angle_between_their_shortest_lattice_vectors_deg": 15.0, "wire_strain_percent": 0, "partner_principal_strains_percent": [0.8, -3.0], "wire_thickness_A": 14.8, "partner_thickness_A": 6.5, "wire_atoms_in_a_full_layer": 16, "wire_atoms_added_at_the_interface": 0, "wires_outer_layers": [{"atoms": 16, "spacing_from_the_partners_first_layer_A": 3.54}], "pairs_across_the_interface": {"Co-C": {"shortest_A": 3.15}, "Si-C": {"shortest_A": 3.19}}, "work_of_separation_J_m2": 0.43, "work_of_parting_one_layer_within_the_wire_J_m2": 3.85, "doubts": ["Some of these results are doubtful; see the notes after them."], "found_by": "learned potentials' searches over translations and the number of the wire's formula units, with the lowest forms relaxed in r²SCAN+rVV10. The orientation and termination were chosen, and the interface was kept sharp.", "notes_on_the_results": {"doubts": ["It has an electronic state 0.74 eV a cell below the one in which it was relaxed."]}}, "doubts": ["Some of these results are doubtful; see the notes after them."], "in_the_perfect_crystal": [{"defect": "the Si interstitial", "searched": {"PET-MAD": {"starts": 164, "forms": 5, "paths": 254}, "r²SCAN+rVV10": {"forms": 5, "paths": 12, "further_tops_looked_at": 23}}, "forms": [{"form": "A", "antisites": ["Si on Co"], "atoms_between_sites": ["Co"], "Si_atom_farthest_off_a_site": {"neighbours_A": {"Co": [2.03, 2.46, 2.46, 2.46], "Si": [2.27, 2.43, 2.43, 2.43]}, "next_atom_beyond_those_A": 2.77, "Voronoi_volume_A3": 10.9, "from_the_nearest_Si_site_A": 2.08, "Bader_charge_e": 0.76}, "host_atoms_well_off_their_sites": 2, "over_the_lowest_form_eV": {"r²SCAN+rVV10": 0.0}}, {"form": "B", "atoms_between_sites": ["Si"], "Si_atom_farthest_off_a_site": {"neighbours_A": {"Co": [2.12, 2.31, 2.32, 2.32, 2.47, 2.47, 2.48], "Si": [2.14, 2.15, 2.15]}, "next_atom_beyond_those_A": 3.39, "Voronoi_volume_A3": 8.9, "from_the_nearest_Si_site_A": 1.56}, "host_atoms_well_off_their_sites": 1, "over_the_lowest_form_eV": {"r²SCAN+rVV10": 0.56}}, {"form": "C", "atoms_between_sites": ["Si", "Si"], "Si_atom_farthest_off_a_site": {"neighbours_A": {"Co": [2.13, 2.21, 2.26, 2.37, 2.38, 2.38], "Si": [2.13, 2.16, 2.19]}, "next_atom_beyond_those_A": 2.98, "Voronoi_volume_A3": 8.9, "from_the_nearest_Si_site_A": 1.23}, "host_atoms_well_off_their_sites": 2, "over_the_lowest_form_eV": {"r²SCAN+rVV10": 0.59}}, {"form": "D", "antisites": ["Si on Co"], "atoms_between_sites": ["Co"], "Si_atom_farthest_off_a_site": {"neighbours_A": {"Co": [2.03, 2.29, 2.36, 2.42, 2.54], "Si": [2.21, 2.41, 2.43, 2.63, 2.65, 2.65]}, "next_atom_beyond_those_A": 3.22, "Voronoi_volume_A3": 10.1, "from_the_nearest_Si_site_A": 1.82}, "host_atoms_well_off_their_sites": 2, "over_the_lowest_form_eV": {"r²SCAN+rVV10": 0.75}}, {"form": "E", "antisites": ["Si on Co"], "atoms_between_sites": ["Co", "Si"], "Si_atom_farthest_off_a_site": {"neighbours_A": {"Co": [2.03, 2.19, 2.33, 2.6], "Si": [2.26, 2.42, 2.45, 2.5, 2.5]}, "next_atom_beyond_those_A": 2.84, "Voronoi_volume_A3": 10.3, "from_the_nearest_Si_site_A": 1.97, "Bader_charge_e": 0.61}, "host_atoms_well_off_their_sites": 3, "over_the_lowest_form_eV": {"r²SCAN+rVV10": 0.8}}], "main_hops": [{"hop": 1, "between_forms": ["C", "B"], "atoms_that_move_A": [["Si", 0.41]], "Si_at_the_top": {"neighbours_A": {"Co": [2.05, 2.07, 2.42, 2.44, 2.48, 2.56], "Si": [2.13, 2.31, 2.33]}, "next_atom_beyond_those_A": 2.68, "Voronoi_volume_A3": 9.5}, "top": "Its higher end, as no barrier was found between the two.", "top_over_its_two_ends_eV": {"r²SCAN+rVV10": [0.0, 0.03]}, "top_over_the_lowest_form_eV": {"r²SCAN+rVV10": 0.59}}, {"hop": 2, "between_forms": ["C", "B"], "atoms_that_move_A": [["Si", 1.61], ["Si", 1.47], ["Si", 1.18]], "Si_at_the_top": {"neighbours_A": {"Co": [2.11, 2.13, 2.2, 2.26, 2.43], "Si": [2.12, 2.15, 2.19]}, "next_atom_beyond_those_A": 2.76, "Voronoi_volume_A3": 8.8}, "top_over_its_two_ends_eV": {"r²SCAN+rVV10": [0.22, 0.25]}, "top_over_the_lowest_form_eV": {"r²SCAN+rVV10": 0.81}}], "lowest_route_in_any_direction": {"hops_in_a_repeat": 4, "repeat_A": 4.37, "highest_hop": 2, "migration_barrier_eV": {"r²SCAN+rVV10": 0.81, "rev-vdW-DF2": 0.73, "RPBE+D4": 0.7}}}], "at_the_interface": [{"defect": "the Si interstitial", "searched": {"PET-MAD": {"starts": 372, "forms": 34, "paths": 518}, "r²SCAN+rVV10": {"forms": 9, "paths": 7, "further_tops_looked_at": 4}}, "forms": [{"form": "A", "antisites": ["Si on Co"], "atoms_between_sites": ["Co"], "Si_atom_farthest_off_a_site": {"height_A": -1.57, "neighbours_A": {"Co": [2.24, 2.41, 2.53, 2.66], "Si": [2.35, 2.46, 2.52, 2.54, 2.67]}, "next_atom_beyond_those_A": 3.38, "Voronoi_volume_A3": 14.3, "from_the_nearest_Si_site_A": 2.2, "Bader_charge_e": 0.19, "moment_muB": -0.03}, "host_atoms_well_off_their_sites": 2, "over_the_lowest_form_eV": {"r²SCAN+rVV10": 0.0}}, {"form": "B", "atoms_between_sites": ["Si"], "Si_atom_farthest_off_a_site": {"height_A": -0.63, "neighbours_A": {"Si": [2.27, 2.32], "Co": [2.31, 2.38, 2.6], "C": [2.56, 2.7]}, "next_atom_beyond_those_A": 2.86, "Voronoi_volume_A3": 15.4, "from_the_nearest_Si_site_A": 1.82, "Bader_charge_e": 0.22, "moment_muB": 0.01}, "host_atoms_well_off_their_sites": 1, "over_the_lowest_form_eV": {"r²SCAN+rVV10": 0.1}}, {"form": "C", "atoms_between_sites": ["Si"], "Si_atom_farthest_off_a_site": {"height_A": -0.64, "neighbours_A": {"Si": [2.27, 2.33], "Co": [2.29, 2.37, 2.62], "C": [2.54, 2.75]}, "next_atom_beyond_those_A": 2.91, "Voronoi_volume_A3": 15.5, "from_the_nearest_Si_site_A": 1.82, "Bader_charge_e": 0.21, "moment_muB": 0.02}, "host_atoms_well_off_their_sites": 1, "over_the_lowest_form_eV": {"r²SCAN+rVV10": 0.16}}, {"form": "D", "atoms_between_sites": ["Si"], "Si_atom_farthest_off_a_site": {"height_A": -0.64, "neighbours_A": {"Si": [2.27, 2.34], "Co": [2.29, 2.36, 2.64], "C": [2.59, 2.76]}, "next_atom_beyond_those_A": 2.92, "Voronoi_volume_A3": 15.6, "from_the_nearest_Si_site_A": 1.84, "Bader_charge_e": 0.22, "moment_muB": 0.01}, "host_atoms_well_off_their_sites": 1, "over_the_lowest_form_eV": {"r²SCAN+rVV10": 0.17}}, {"form": "E", "atoms_between_sites": ["Si"], "Si_atom_farthest_off_a_site": {"height_A": -0.64, "neighbours_A": {"Si": [2.27, 2.34], "Co": [2.28, 2.35]}, "next_atom_beyond_those_A": 2.71, "Voronoi_volume_A3": 15.7, "from_the_nearest_Si_site_A": 1.85, "Bader_charge_e": 0.22, "moment_muB": -0.02}, "host_atoms_well_off_their_sites": 1, "over_the_lowest_form_eV": {"r²SCAN+rVV10": 0.2}}, {"form": "F", "atoms_between_sites": ["Si"], "Si_atom_farthest_off_a_site": {"height_A": -0.63, "neighbours_A": {"Si": [2.23, 2.33], "Co": [2.35, 2.4, 2.53], "C": [2.65, 2.69]}, "next_atom_beyond_those_A": 2.93, "Voronoi_volume_A3": 15.5, "from_the_nearest_Si_site_A": 1.77, "Bader_charge_e": 0.31, "moment_muB": -0.01}, "host_atoms_well_off_their_sites": 1, "over_the_lowest_form_eV": {"r²SCAN+rVV10": 0.32}}, {"form": "G", "atoms_between_sites": ["Si"], "Si_atom_farthest_off_a_site": {"height_A": -0.62, "neighbours_A": {"Si": [2.23, 2.33], "Co": [2.34, 2.42, 2.51], "C": [2.53]}, "next_atom_beyond_those_A": 2.82, "Voronoi_volume_A3": 15.5, "from_the_nearest_Si_site_A": 1.74, "Bader_charge_e": 0.31, "moment_muB": 0.01}, "host_atoms_well_off_their_sites": 1, "over_the_lowest_form_eV": {"r²SCAN+rVV10": 0.32}}, {"form": "H", "atoms_between_sites": ["Si"], "Si_atom_farthest_off_a_site": {"height_A": -0.63, "neighbours_A": {"Si": [2.23, 2.34], "Co": [2.32, 2.39, 2.56], "C": [2.66, 2.69]}, "next_atom_beyond_those_A": 2.93, "Voronoi_volume_A3": 15.6, "from_the_nearest_Si_site_A": 1.77, "Bader_charge_e": 0.31, "moment_muB": -0.01}, "host_atoms_well_off_their_sites": 1, "over_the_lowest_form_eV": {"r²SCAN+rVV10": 0.33}}, {"form": "I", "atoms_between_sites": ["Si"], "Si_atom_farthest_off_a_site": {"height_A": -0.63, "neighbours_A": {"Si": [2.23, 2.32], "Co": [2.34, 2.38, 2.55], "C": [2.53]}, "next_atom_beyond_those_A": 2.83, "Voronoi_volume_A3": 15.5, "from_the_nearest_Si_site_A": 1.79, "Bader_charge_e": 0.3, "moment_muB": -0.0}, "host_atoms_well_off_their_sites": 1, "over_the_lowest_form_eV": {"r²SCAN+rVV10": 0.34}}], "main_hops": [{"hop": 1, "between_forms": ["D", "G"], "atoms_that_move_A": [["Si", 2.63]], "Si_at_the_top": {"height_A": -0.61, "neighbours_A": {"Co": [2.14, 2.41, 2.73], "Si": [2.38, 2.54, 2.77], "C": [2.65, 2.75]}, "next_atom_beyond_those_A": 2.84, "Voronoi_volume_A3": 15.3, "Bader_charge_e": 0.42, "moment_muB": 0.03}, "top_over_its_two_ends_eV": {"r²SCAN+rVV10": [0.31, 0.16]}, "top_over_the_lowest_form_eV": {"r²SCAN+rVV10": 0.48}}, {"hop": 2, "between_forms": ["B", "I"], "atoms_that_move_A": [["Si", 2.56]], "Si_at_the_top": {"height_A": -0.62, "neighbours_A": {"Co": [2.14, 2.37, 2.8], "Si": [2.41, 2.51, 2.71], "C": [2.63, 2.75]}, "next_atom_beyond_those_A": 2.89, "Voronoi_volume_A3": 15.3, "Bader_charge_e": 0.43, "moment_muB": -0.01}, "top_over_its_two_ends_eV": {"r²SCAN+rVV10": [0.45, 0.21]}, "top_over_the_lowest_form_eV": {"r²SCAN+rVV10": 0.55}}, {"hop": 3, "between_forms": ["C", "H"], "atoms_that_move_A": [["Si", 2.6]], "Si_at_the_top": {"height_A": -0.61, "neighbours_A": {"Co": [2.15, 2.33], "Si": [2.4, 2.54, 2.67], "C": [2.59]}, "next_atom_beyond_those_A": 2.81, "Voronoi_volume_A3": 15.4, "Bader_charge_e": 0.43, "moment_muB": -0.03}, "top_over_its_two_ends_eV": {"r²SCAN+rVV10": [0.4, 0.23]}, "top_over_the_lowest_form_eV": {"r²SCAN+rVV10": 0.56}}, {"hop": 4, "between_forms": ["B", "G"], "atoms_that_move_A": [["Si", 1.73]], "Si_at_the_top": {"height_A": -0.54, "neighbours_A": {"Si": [2.22, 2.74], "Co": [2.29, 2.3], "C": [2.5, 2.65]}, "next_atom_beyond_those_A": 2.89, "Voronoi_volume_A3": 15.8, "Bader_charge_e": 0.41, "moment_muB": 0.03}, "top_over_its_two_ends_eV": {"r²SCAN+rVV10": [0.51, 0.29]}, "top_over_the_lowest_form_eV": {"r²SCAN+rVV10": 0.61}}, {"hop": 5, "between_forms": ["D", "I"], "atoms_that_move_A": [["Si", 1.84]], "Si_at_the_top": {"height_A": -0.56, "neighbours_A": {"Si": [2.21], "Co": [2.3, 2.31]}, "next_atom_beyond_those_A": 2.73, "Voronoi_volume_A3": 15.9, "Bader_charge_e": 0.41, "moment_muB": 0.03}, "top_over_its_two_ends_eV": {"r²SCAN+rVV10": [0.5, 0.32]}, "top_over_the_lowest_form_eV": {"r²SCAN+rVV10": 0.66}}, {"hop": 6, "between_forms": ["B", "H"], "atoms_that_move_A": [["Si", 3.14], ["Si", 2.22]], "Si_at_the_top": {"height_A": -0.69, "neighbours_A": {"Co": [2.13, 2.15], "Si": [2.24]}, "next_atom_beyond_those_A": 2.51, "Voronoi_volume_A3": 15.0, "Bader_charge_e": 0.8, "moment_muB": 0.03}, "top_over_its_two_ends_eV": {"r²SCAN+rVV10": [1.01, 0.78]}, "top_over_the_lowest_form_eV": {"r²SCAN+rVV10": 1.11}}, {"hop": 7, "between_forms": ["B", "C"], "atoms_that_move_A": [["Si", 3.27], ["Si", 2.26]], "Si_at_the_top": {"height_A": -0.71, "neighbours_A": {"Co": [2.12, 2.19], "Si": [2.23]}, "next_atom_beyond_those_A": 2.66, "Voronoi_volume_A3": 15.1, "Bader_charge_e": 0.71, "moment_muB": 0.04}, "top_over_its_two_ends_eV": {"r²SCAN+rVV10": [1.21, 1.15]}, "top_over_the_lowest_form_eV": {"r²SCAN+rVV10": 1.31}}], "lowest_route_along_[100]": {"hops_in_a_repeat": 3, "repeat_A": {"[100]": 8.75, "[010]": 0.0}, "highest_hop": 7, "migration_barrier_eV": {"r²SCAN+rVV10": 1.31, "rev-vdW-DF2": 1.18, "RPBE+D4": 1.5}}, "lowest_route_along_[010]": {"hops_in_a_repeat": 4, "repeat_A": {"[100]": 0.0, "[010]": 8.75}, "highest_hop": 5, "migration_barrier_eV": {"r²SCAN+rVV10": 0.66, "rev-vdW-DF2": 0.62}}}], "result": {"in the perfect crystal": {"migration_barrier_eV": {"r²SCAN+rVV10": 0.81, "rev-vdW-DF2": 0.73, "RPBE+D4": 0.7}}, "along [100]": {"migration_barrier_eV": {"r²SCAN+rVV10": 1.31, "rev-vdW-DF2": 1.18, "RPBE+D4": 1.5}}, "along [010]": {"migration_barrier_eV": {"r²SCAN+rVV10": 0.66, "rev-vdW-DF2": 0.62}}, "segregation_energy_eV_negative_if_bound": {"r²SCAN+rVV10": -4.62, "rev-vdW-DF2": -4.38, "RPBE+D4": -4.91}, "easiest_top_over_the_lowest_state_in_the_perfect_crystal_eV": {"r²SCAN+rVV10": -3.96, "rev-vdW-DF2": -3.76}, "easiest_direction_less_the_perfect_crystal_eV": {"r²SCAN+rVV10": -0.15, "rev-vdW-DF2": -0.11}, "agreement": "The methods agree on the sign. In r²SCAN+rVV10 and rev-vdW-DF2 the migration barrier is lower along the interface. They span 0.04 eV, or 27% of the largest.", "with_the_segregation_energy_counted": {"about": "That difference plus the segregation energy is the change in the activation energy of the flux that this defect carries, while it's dilute and in equilibrium with the perfect crystal. A strongly bound one soon fills its sites, and then gains less. Another defect may carry more.", "easiest_direction_less_the_perfect_crystal_eV": {"r²SCAN+rVV10": -4.77, "rev-vdW-DF2": -4.49}, "agreement": "The methods agree on the sign. In r²SCAN+rVV10 and rev-vdW-DF2 that flux has a lower activation energy along the interface. They span 0.28 eV, or 6% of the largest."}, "log10_rates": {"about": "The common logarithm of (kT/h) exp(−E/kT), per second, with that migration barrier as E. The prefactor is assumed, and entropies and correlation are left out, so it may be off by a few powers of ten. It's for a defect that is already there.", "at_100_C": {"easiest direction": {"r²SCAN+rVV10": 4.0, "rev-vdW-DF2": 4.5, "spread": 0.5}, "perfect crystal": {"r²SCAN+rVV10": 2.0, "rev-vdW-DF2": 3.0, "RPBE+D4": 3.4, "spread": 1.4}}, "at_400_C": {"easiest direction": {"r²SCAN+rVV10": 8.2, "rev-vdW-DF2": 8.5, "spread": 0.3}, "perfect crystal": {"r²SCAN+rVV10": 7.1, "rev-vdW-DF2": 7.7, "RPBE+D4": 7.9, "spread": 0.8}}}}, "structures": {"of": "the Si interstitial, at the interface, relaxed in r²SCAN+rVV10", "cell_A": [[8.7486, 0.0, 0.0], [0.0, 8.7486, 0.0], [1.9064, 1.4703, 21.3063]], "interface_at_z_A": 10.65, "symbols": "Co Co Co Co Co Co Co Co C C C C C C C C C C C C C C C C C C C C C C C C C C C C C C Si Si Si Si Si Si Si Si Co Co Co Co Co Co Co Co Co Co Co Co Co Co Co Co Co Co Co Co Co Co Co Co Co Co Co Co Co Co Co Co Co Co Co Co Co Co Co Co C C C C C C C C C C C C C C C C C C C C C C C C C C C C C C Si Si Si Si Si Si Si Si Si Si Si Si Si Si Si Si Si Si Si Si Si Si Si Si Si Si Si Si Si Si Si Si Si Si Si Si Si Si Si Si Si", "lowest_form_A": [[3.53, 2.92, 18.77], [3.52, 7.29, 18.76], [7.9, 2.9, 18.75], [7.9, 7.28, 18.75], [4.87, 9.44, 19.57], [4.88, 5.07, 19.57], [9.25, 9.44, 19.57], [9.25, 5.07, 19.57], [1.84, 2.95, 15.55], [2.82, 3.93, 15.56], [2.43, 5.28, 15.56], [3.41, 6.26, 15.57], [3.01, 7.62, 15.57], [3.99, 8.6, 15.55], [3.59, 1.2, 15.54], [4.57, 2.18, 15.56], [4.18, 3.54, 15.57], [5.16, 4.51, 15.56], [4.76, 5.87, 15.55], [5.74, 6.85, 15.56], [5.34, 8.2, 15.56], [6.32, 9.18, 15.57], [5.92, 1.79, 15.56], [6.9, 2.76, 15.58], [6.51, 4.12, 15.56], [7.49, 5.1, 15.55], [7.09, 6.45, 15.57], [8.07, 7.43, 15.6], [7.68, 8.79, 15.59], [8.65, 9.76, 15.58], [8.26, 2.37, 15.58], [9.24, 3.35, 15.56], [8.84, 4.7, 15.56], [9.82, 5.68, 15.57], [9.43, 7.03, 15.6], [1.66, 8.01, 15.58], [10.01, 9.37, 15.57], [2.24, 1.6, 15.54], [2.72, 9.49, 18.76], [2.71, 5.11, 18.76], [7.09, 9.47, 18.76], [7.09, 5.1, 18.76], [5.71, 2.85, 19.35], [5.71, 7.23, 19.33], [10.09, 2.85, 19.35], [10.08, 7.22, 19.34], [2.64, 8.54, 20.85], [2.64, 4.16, 20.85], [7.02, 8.53, 20.85], [7.02, 4.16, 20.85], [3.86, 0.49, 0.42], [3.86, 4.86, 0.42], [8.23, 0.49, 0.42], [8.23, 4.86, 0.42], [1.66, 1.4, 1.7], [1.66, 5.78, 1.7], [6.03, 1.4, 1.7], [6.03, 5.77, 1.7], [2.93, 7.96, 2.6], [2.93, 3.59, 2.61], [7.3, 7.96, 2.6], [7.3, 3.59, 2.6], [0.74, 7.05, 3.89], [0.74, 2.68, 3.89], [5.12, 7.05, 3.88], [5.11, 2.68, 3.88], [3.84, 0.5, 4.78], [3.85, 4.87, 4.8], [8.22, 0.48, 4.76], [8.22, 4.87, 4.79], [1.66, 1.4, 6.07], [1.65, 5.78, 6.08], [6.01, 1.39, 6.04], [6.06, 5.79, 6.08], [2.94, 7.95, 6.94], [2.92, 3.59, 6.96], [7.33, 8.02, 6.99], [7.3, 3.58, 6.93], [0.7, 7.15, 8.32], [0.69, 2.59, 8.25], [5.12, 7.03, 8.23], [5.13, 2.68, 8.25], [3.82, 9.25, 9.08], [3.78, 4.86, 9.06], [6.51, 9.92, 10.21], [8.22, 4.87, 9.02], [1.72, 2.84, 12.27], [3.07, 2.44, 12.24], [2.3, 5.17, 12.28], [3.66, 4.77, 12.25], [2.88, 7.5, 12.3], [4.24, 7.1, 12.32], [3.46, 1.08, 12.23], [4.82, 9.43, 12.21], [4.05, 3.42, 12.23], [5.4, 3.03, 12.23], [4.64, 5.75, 12.3], [5.99, 5.35, 12.33], [5.22, 8.08, 12.31], [6.57, 7.68, 12.37], [5.8, 1.67, 12.17], [7.16, 1.26, 12.23], [6.38, 4.0, 12.3], [7.74, 3.6, 12.32], [6.97, 6.33, 12.38], [8.32, 5.94, 12.37], [7.56, 8.65, 12.35], [8.91, 8.26, 12.37], [8.14, 2.26, 12.3], [9.49, 1.86, 12.3], [8.72, 4.58, 12.32], [1.32, 4.19, 12.29], [9.3, 6.91, 12.36], [1.9, 6.52, 12.32], [1.13, 9.25, 12.31], [2.48, 8.85, 12.29], [3.52, 2.02, 20.86], [3.52, 6.4, 20.86], [7.9, 2.02, 20.86], [7.9, 6.39, 20.86], [2.98, 7.09, 0.36], [2.98, 2.72, 0.36], [7.35, 7.09, 0.36], [7.35, 2.72, 0.36], [0.79, 7.92, 1.75], [0.79, 3.55, 1.75], [5.16, 7.92, 1.74], [5.16, 3.55, 1.74], [3.8, 1.36, 2.55], [3.8, 5.73, 2.56], [8.17, 1.36, 2.55], [8.17, 5.73, 2.55], [1.61, 0.54, 3.92], [1.61, 4.91, 3.94], [5.97, 0.54, 3.91], [5.99, 4.91, 3.93], [2.97, 7.09, 4.74], [2.97, 2.73, 4.74], [7.35, 7.1, 4.74], [7.34, 2.74, 4.72], [0.79, 7.93, 6.13], [0.79, 3.57, 6.14], [5.16, 7.9, 6.1], [5.16, 3.56, 6.13], [3.79, 1.37, 6.92], [3.78, 5.73, 6.95], [8.16, 1.42, 6.8], [8.2, 5.75, 6.94], [1.62, 4.9, 8.48], [5.86, 9.22, 8.24], [5.96, 4.87, 8.45], [2.97, 7.06, 9.09], [2.98, 2.68, 9.09], [7.24, 6.86, 9.09], [7.32, 2.85, 9.14], [-0.49, 9.1, 9.08], [1.75, 9.31, 8.39]], "top_of_the_easiest_route_A": [[3.53, 2.92, 18.77], [3.52, 7.29, 18.76], [7.9, 2.9, 18.75], [7.9, 7.28, 18.75], [4.87, 9.44, 19.57], [4.88, 5.07, 19.57], [9.25, 9.44, 19.57], [9.25, 5.07, 19.57], [1.84, 2.95, 15.55], [2.82, 3.93, 15.56], [2.43, 5.28, 15.56], [3.41, 6.26, 15.57], [3.01, 7.62, 15.57], [3.99, 8.6, 15.55], [3.59, 1.2, 15.54], [4.57, 2.18, 15.56], [4.18, 3.54, 15.57], [5.16, 4.51, 15.56], [4.76, 5.87, 15.55], [5.74, 6.85, 15.56], [5.34, 8.2, 15.56], [6.32, 9.18, 15.57], [5.92, 1.79, 15.56], [6.9, 2.76, 15.58], [6.51, 4.12, 15.56], [7.49, 5.1, 15.55], [7.09, 6.45, 15.57], [8.07, 7.43, 15.6], [7.68, 8.79, 15.59], [8.65, 9.76, 15.58], [8.26, 2.37, 15.58], [9.24, 3.35, 15.56], [8.84, 4.7, 15.56], [9.82, 5.68, 15.57], [9.43, 7.03, 15.6], [1.66, 8.01, 15.58], [10.01, 9.37, 15.57], [2.24, 1.6, 15.54], [2.72, 9.49, 18.76], [2.71, 5.11, 18.76], [7.09, 9.47, 18.76], [7.09, 5.1, 18.76], [5.71, 2.85, 19.35], [5.71, 7.23, 19.33], [10.09, 2.85, 19.35], [10.08, 7.22, 19.34], [2.64, 8.54, 20.84], [2.64, 4.16, 20.84], [7.02, 8.53, 20.84], [7.02, 4.16, 20.84], [3.86, 0.49, 0.4], [3.86, 4.87, 0.4], [8.23, 0.49, 0.4], [8.23, 4.86, 0.4], [1.66, 1.4, 1.68], [1.66, 5.77, 1.68], [6.03, 1.4, 1.68], [6.03, 5.77, 1.68], [2.93, 7.96, 2.58], [2.93, 3.59, 2.58], [7.3, 7.96, 2.57], [7.31, 3.59, 2.57], [0.75, 7.04, 3.85], [0.75, 2.68, 3.85], [5.11, 7.04, 3.84], [5.1, 2.69, 3.83], [3.84, 0.49, 4.74], [3.83, 4.87, 4.76], [8.23, 0.48, 4.74], [8.22, 4.86, 4.75], [1.65, 1.4, 6.03], [1.67, 5.77, 6.05], [6.02, 1.44, 5.92], [6.05, 5.76, 6.02], [2.92, 7.97, 6.92], [2.91, 3.57, 6.93], [7.33, 7.89, 6.84], [7.3, 3.57, 6.91], [0.78, 7.05, 8.22], [0.76, 2.63, 8.22], [5.14, 7.02, 8.14], [5.14, 2.69, 8.17], [3.96, 9.21, 9.0], [3.8, 4.83, 9.04], [8.02, 9.2, 9.01], [8.19, 4.83, 9.02], [1.76, 2.84, 12.31], [3.11, 2.44, 12.38], [2.34, 5.17, 12.25], [3.7, 4.77, 12.27], [2.93, 7.5, 12.37], [4.28, 7.11, 12.42], [3.51, 1.09, 12.48], [4.85, 9.44, 12.6], [4.09, 3.42, 12.35], [5.44, 3.02, 12.44], [4.68, 5.75, 12.34], [6.03, 5.36, 12.36], [5.25, 8.08, 12.56], [6.61, 7.69, 12.54], [5.84, 1.67, 12.58], [7.2, 1.28, 12.58], [6.42, 4.0, 12.38], [7.78, 3.6, 12.36], [7.01, 6.34, 12.41], [8.36, 5.94, 12.33], [7.6, 8.67, 12.56], [8.94, 8.27, 12.44], [8.18, 2.25, 12.44], [9.53, 1.86, 12.38], [8.76, 4.58, 12.28], [1.36, 4.19, 12.26], [9.34, 6.92, 12.35], [1.94, 6.52, 12.29], [1.18, 9.25, 12.39], [2.53, 8.86, 12.41], [3.52, 2.02, 20.85], [3.52, 6.4, 20.85], [7.9, 2.01, 20.85], [7.9, 6.39, 20.84], [2.98, 7.09, 0.35], [2.98, 2.72, 0.35], [7.35, 7.09, 0.35], [7.35, 2.72, 0.35], [0.79, 7.92, 1.73], [0.79, 3.55, 1.72], [5.16, 7.92, 1.72], [5.16, 3.55, 1.72], [3.79, 1.36, 2.53], [3.79, 5.73, 2.53], [8.17, 1.36, 2.53], [8.18, 5.73, 2.53], [1.61, 0.54, 3.9], [1.61, 4.91, 3.91], [5.98, 0.53, 3.86], [5.98, 4.9, 3.89], [2.96, 7.09, 4.71], [2.97, 2.73, 4.71], [7.36, 7.08, 4.69], [7.37, 2.74, 4.69], [0.8, 7.92, 6.1], [0.78, 3.54, 6.11], [5.14, 7.86, 6.01], [5.16, 3.57, 6.08], [3.76, 1.37, 6.88], [3.78, 5.71, 6.92], [8.18, 1.35, 6.88], [8.19, 5.7, 6.91], [1.62, 9.24, 8.52], [1.62, 4.89, 8.45], [5.95, 9.27, 7.89], [5.99, 4.89, 8.43], [3.01, 7.05, 9.05], [3.01, 2.62, 9.04], [7.35, 6.98, 9.01], [7.35, 2.67, 9.04], [5.98, 9.28, 10.1]]}, "notes_on_the_results": {"doubts": ["For the Si interstitial, at the interface: its lowest form has an atom on another element's site, and might come apart.", "For the Si interstitial, at the interface: in r²SCAN+rVV10, the cell without the defect is magnetic, which may be an artefact.", "For the Si interstitial, at the interface: the final single point at its lowest form is magnetic, which lowers it by 0.54 eV in r²SCAN+rVV10, and it wasn't relaxed in that state.", "For the Si interstitial, at the interface: the final single point at its highest point along [100] is magnetic, which lowers it by 0.75 eV in r²SCAN+rVV10, and it wasn't relaxed in that state.", "For the Si interstitial, at the interface: in RPBE+D4, the point that the search took for its top along [010] lies under its lowest form or another point of that route, so no barrier is given, nor any value that this route might decide.", "For the Si interstitial, at the interface: the final single point at its highest point along [010] is magnetic, which lowers it by 0.64 eV in r²SCAN+rVV10, and it wasn't relaxed in that state.", "For the Si interstitial, in the perfect crystal: its lowest form has an atom on another element's site, and might come apart.", "r²SCAN gives CoSi moments here that are probably that functional's error, and which have moved its values at such interfaces by up to about 30%. So the other methods are the better guide."]}, "run_times": ["r²SCAN+rVV10 stresses of the perfect crystal, for its lattice, in the DFT code (8 atoms): 21 s on 16 vCPUs (AMD EPYC).", "search for forms and paths on the learned potential PET-MAD (157 atoms): 4,475 s on 16 vCPUs (Intel Xeon).", "r²SCAN+rVV10 relaxations of forms, paths and saddles in the DFT code, 40 runs (129 to 157 atoms): 64 to 3,539 s each on 8 vCPUs (AMD EPYC, AMD EPYC 9755, Intel Xeon, Intel Xeon 6975P-C).", "search for forms and paths on the learned potential PET-MAD, 17 runs (129 to 157 atoms): 2 to 7,419 s each on 8 vCPUs (AMD EPYC, Intel Xeon).", "r²SCAN+rVV10 single point, with a search for lower electronic states, in the DFT code, 16 runs (157 atoms): 2,309 to 14,185 s each on 16 vCPUs (AMD EPYC, Intel Xeon, Intel Xeon 6975P-C).", "rev-vdW-DF2 stresses of the perfect crystal, for its lattice, in the DFT code (8 atoms): 12 s on 16 vCPUs (AMD EPYC).", "rev-vdW-DF2 single point, with a search for lower electronic states, in the DFT code, 4 runs (157 atoms): 270 to 662 s each on 16 vCPUs (Intel Xeon).", "RPBE+D4 stresses of the perfect crystal, for its lattice, in the DFT code (8 atoms): 8 s on 16 vCPUs (AMD EPYC).", "RPBE+D4 single point, with a search for lower electronic states, in the DFT code, 4 runs (157 atoms): 218 to 693 s each on 16 vCPUs (AMD EPYC, Intel Xeon).", "r²SCAN+rVV10 single point, with a search for lower electronic states, in the DFT code, 2 runs (128 to 156 atoms): 35 to 107 s each on one H200.", "rev-vdW-DF2 single point, with a search for lower electronic states, in the DFT code, 2 runs (128 to 156 atoms): 20 to 21 s each on one H200.", "RPBE+D4 single point, with a search for lower electronic states, in the DFT code, 2 runs (128 to 156 atoms): 18 to 19 s each on one H200.", "r²SCAN+rVV10 single point, with a search for lower electronic states, in the DFT code, 6 runs (129 atoms): 37 to 51 s each on one H100.", "rev-vdW-DF2 single point, with a search for lower electronic states, in the DFT code, 2 runs (129 atoms): 20 to 27 s each on one H100.", "RPBE+D4 single point, with a search for lower electronic states, in the DFT code, 2 runs (129 atoms): 20 s each on one H100.", "r²SCAN relaxation (129 atoms): 127 s on 8 vCPUs (AMD EPYC).", "r²SCAN single point, with a search for lower electronic states, in the DFT code (128 atoms): 32 s on one H200.", "r²SCAN single point, with a search for lower electronic states, in the DFT code, 3 runs (129 to 433 atoms): 53 to 182 s each on one H100.", "r²SCAN relaxation (433 atoms): 21 s on one H100."]}